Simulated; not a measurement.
{"property": "segregation of a dopant, solute or vacancy to a planar fault", "host": "Ge", "host_structure": "diamond-cubic", "fault": "extrinsic stacking fault on (1 1 1)", "guest": "Te on a site of Ge, neutral", "series": ["Guests on sites of Ge at the extrinsic stacking fault on (1 1 1) in diamond-cubic Ge"], "definition": "A segregation energy is that of the cell with the guest at a site, less that with it at the reference, 11.1 Å from the fault's middle. A negative one means that the fault binds the guest. The record is for this charge alone, which needn't be the stable one.", "method": "r²SCAN in VASP 6.6.1, with plane waves and PAW, in a fixed periodic cell of 168 sites, in which the faults lie 23 Å apart and the guest 13.9 Å from its images. The learned potential PET-MAD, which knows no charge, relaxed 24 starts, with the guest or its neighbours pushed off each site. r²SCAN relaxed every atom, from each ideal site, and from six pushes of the guest or a neighbour, shaken and without symmetry. It took the PAW files Ge and Te_GW, and our own optimiser moved the atoms. Any Bader charges are critic2's, on VASP's grid, and any moments are within the PAW spheres. The plane waves had a cutoff of 350 eV, with Gaussian smearing of 0.01 eV, and energies are taken to zero width. The k-mesh was 2×2×1, shifted off Γ. Each final structure was run with and without spin, unless it had closed shells and a gap of over 0.4 eV, and the lower state kept. HSE06 and PBEsol repeated the main sites as single points on r²SCAN's structures, at 350 and 350 eV. The structures were scaled by 1.004 for PBEsol, which brings the pure host to that functional's own volume. HSE06 began from r²SCAN's spin, at the one k-point (¼, ¼, ¼) and with a coarser grid for the orbitals, and its energies add r²SCAN's change from those to its own mesh and grid. There is no spin–orbit coupling, and no vibration or temperature. Neighbours are listed out to 3.00 Å, or to 1.22 times the nearest one's distance if that is more. The clean fault's and the perfect crystal's values are from smaller cells, with their own meshes and cutoffs.", "known_errors": "No segregation energy has been checked against a measurement. Wider or longer cells moved ten guests' energies by 0.003 eV (3%) on average, and at most by 0.019. A search with about three times the starts, and harder shakes, changed one of 32 cases drawn at random by over 0.01 eV: an interstitial H, by 0.08. None of those guests had a lone pair. Any checks and tests that are quoted were made in another program, our DFT code, on like cells. On 33 cases in semiconductors, the two programs' segregation energies differed on average by 0.005 eV (2%) in r²SCAN and 0.004 (2%) in HSE06, and at most by 0.04 of 1.5 eV.", "doubts": ["Some of these results are doubtful; see the notes after them."], "segregation_energy_on_the_site_nearest_the_fault's_middle_eV": {"r2SCAN": -0.239, "HSE06": -0.386, "PBEsol": -0.155}, "agreement": "The methods agree on the sign. They span 0.231, or 89% of their mean size.", "lowest_site_near_the_fault": {"height_ang": -5.35, "segregation_energy_eV": {"r2SCAN": -0.24, "HSE06": -0.381, "PBEsol": -0.151}}, "sites": [{"height_ang": -1.23, "segregation_energy_eV": {"r2SCAN": -0.239, "HSE06": -0.386, "PBEsol": -0.155}, "r2SCAN": {"without_the_guest": {"stacking": "cubic", "neighbours_ang": "4 Ge at 2.459"}, "neighbours_ang": "1 Ge at 2.677, 2 Ge at 2.689", "move_off_the_site_ang": 0.2, "bader_charge_e": -0.2, "gap_on_a_mesh_that_misses_the_band_edges_eV": 0.74}}, {"height_ang": -2.05, "segregation_energy_eV": {"r2SCAN": -0.184, "HSE06": -0.18, "PBEsol": -0.184}, "r2SCAN": {"without_the_guest": {"stacking": "hexagonal", "neighbours_ang": "3 Ge at 2.460, 1 Ge at 2.480"}, "neighbours_ang": "3 Ge at 2.745, 1 Ge at 2.781", "move_off_the_site_ang": 0.03, "bader_charge_e": -0.2, "gap_on_a_mesh_that_misses_the_band_edges_eV": 0.19}}, {"height_ang": -4.53, "segregation_energy_eV": {"r2SCAN": -0.146}, "r2SCAN": {"without_the_guest": {"stacking": "hexagonal", "neighbours_ang": "3 Ge at 2.460, 1 Ge at 2.480"}, "neighbours_ang": "3 Ge at 2.749, 1 Ge at 2.772", "move_off_the_site_ang": 0.01, "bader_charge_e": -0.2, "gap_on_a_mesh_that_misses_the_band_edges_eV": 0.13}}, {"height_ang": -5.35, "segregation_energy_eV": {"r2SCAN": -0.24, "HSE06": -0.381, "PBEsol": -0.151}, "r2SCAN": {"without_the_guest": {"stacking": "cubic", "neighbours_ang": "4 Ge at 2.460"}, "neighbours_ang": "3 Ge at 2.689", "move_off_the_site_ang": 0.2, "bader_charge_e": -0.2, "gap_on_a_mesh_that_misses_the_band_edges_eV": 0.72}}, {"height_ang": -8.63, "segregation_energy_eV": {"r2SCAN": -0.064}, "r2SCAN": {"without_the_guest": {"stacking": "cubic", "neighbours_ang": "4 Ge at 2.460"}, "neighbours_ang": "2 Ge at 2.747, 2 Ge at 2.751", "move_off_the_site_ang": 0.0, "bader_charge_e": -0.2, "gap_on_a_mesh_that_misses_the_band_edges_eV": 0.16}}, {"height_ang": -11.09, "role": "the reference", "stands_at_eV": 0.0, "r2SCAN": {"without_the_guest": {"stacking": "cubic", "neighbours_ang": "4 Ge at 2.460"}, "neighbours_ang": "3 Ge at 2.749, 1 Ge at 2.759", "move_off_the_site_ang": 0.01, "bader_charge_e": -0.2, "gap_on_a_mesh_that_misses_the_band_edges_eV": 0.1}}], "change_in_the_fault's_energy_for_each_percent_of_those_sites_mJ_per_m2": {"about": "It's an estimate for dilute guests spread at random, with no segregation. One part sums the energies on the 8 atomic planes of Ge nearest the fault, and is uncertain by about 5.9, from the reference alone. The other is from the clean intrinsic fault's energies in our DFT code under biaxial strains of ±2%, as each per cent changes the lattice by +0.3%, taken as alike along all axes.", "r2SCAN": -15.7, "its_parts": {"from_the_sites": -18.6, "from_the_lattice": 2.9}}, "relaxation_volume_at_the_reference_from_the_cell's_pressure_r2SCAN_ang3": 20.6, "clean_fault_r2SCAN": {"energy_mJ_per_m2": 71.8, "expansion_along_the_normal_ang": 0.043, "volume_for_each_site_ang3": 22.95}, "perfect_crystal_r2SCAN": {"space_group": "Fd-3m (227)", "unstrained_cell_to_which_the_indices_refer": {"a_ang": 5.68, "b_ang": 5.68, "c_ang": 5.68, "alpha": 90.0, "beta": 90.0, "gamma": 90.0}, "bulk_modulus_at_fixed_shape_and_sites_GPa": 73, "unstrained_gap_on_its_own_denser_mesh_eV": 0.37}, "structures_r2SCAN": {"about": "The atoms are those nearest the guest, in Å from it, with z along the fault's normal.", "cell_ang": [[12.049, -6.957, 0.0], [0.0, 13.913, 0.0], [0.0, 0.0, 22.998]], "at_a_height_of_-1.23_ang": ["Te 0.000 0.000 0.000", "Ge 0.197 0.113 2.668", "Ge 0.189 2.556 -0.809", "Ge 2.310 -1.117 -0.810", "Ge -2.866 -1.656 -1.224", "Ge -3.895 0.128 0.065", "Ge -1.836 -3.439 0.065", "Ge -1.835 -1.061 -3.314", "Ge -1.867 1.271 3.346", "Ge 0.168 -2.254 3.346", "Ge -1.869 3.586 0.056", "Ge 2.172 -3.413 0.057", "Ge 0.192 0.110 -4.073", "Ge 0.185 2.436 -3.284", "Ge 2.204 -1.060 -3.284", "Ge 2.221 3.593 0.070", "Ge 4.223 0.125 0.070", "Ge 2.230 1.286 3.357"], "at_the_reference": ["Te 0.000 0.000 0.000", "Ge -2.243 1.291 -0.923", "Ge 2.239 1.294 -0.937", "Ge -0.004 -2.589 -0.925", "Ge -0.019 -0.010 2.759", "Ge 2.022 3.532 0.009", "Ge 4.069 -0.014 0.009", "Ge -2.053 -3.517 0.011", "Ge 2.047 -3.520 0.011", "Ge -4.072 -0.019 0.012", "Ge -2.025 3.533 0.011", "Ge 2.041 -1.188 3.324", "Ge -0.010 2.362 3.324", "Ge -2.026 1.164 -3.346", "Ge -0.005 -2.337 -3.347", "Ge 2.024 1.170 -3.356", "Ge -2.066 -1.192 3.330"]}, "notes_on_the_results": {"doubts": ["The two farthest sites differ by 0.064 eV, or 27% of the largest energy near the fault, so the reference is that uncertain.", "The lowest form found isn't the same at every site, so a lower one may have been missed at some."]}, "run_times": ["r²SCAN relaxation of the perfect crystal, in VASP (2 atoms): 169 s on 16 vCPUs (AMD EPYC).", "r²SCAN relaxation of a fault, with single points of it and of the perfect crystal, in VASP (14 atoms): 325 s on 32 vCPUs (AMD EPYC).", "a search of a guest's sites and forms on the learned potential PET-MAD (168 atoms): 120 s on 16 vCPUs (AMD EPYC).", "r²SCAN runs of the wide cell without a guest, in VASP, 2 runs (168 atoms): 363 to 1,621 s each on 32 vCPUs (AMD EPYC).", "r²SCAN relaxation and single point of a guest at one site, in VASP, 42 runs (168 atoms): 1,196 to 3,516 s each on 32 vCPUs (AMD EPYC, Intel Xeon).", "HSE06 single points on r²SCAN's structures, in VASP, 4 runs (168 atoms): 1,750 to 2,696 s each on 32 vCPUs (AMD EPYC).", "PBEsol search for the perfect crystal's volume, in VASP (2 atoms): 15 s on 16 vCPUs (AMD EPYC).", "PBEsol single points on r²SCAN's structures, in VASP, 4 runs (168 atoms): 153 to 1,303 s each on 32 vCPUs (AMD EPYC, Intel Xeon)."]}